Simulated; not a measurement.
{"formula": "BaTa8O14", "space_group": "Pbam", "property": "orbital make-up of the electronic states", "method": {"name": "r²SCAN, with Löwdin's projections of the states", "program": "our DFT code", "known_error": "In our tests on 61 crystals, our DFT code and VASP agreed within 0.05 eV on a centre and 1 point on a share nine times in ten, but another choice of orbitals often changes a share by 10 to 60% of itself, and typically moves a centre by 0.1 eV, or by 0.3 for an early metal's d and 0.7 for a metal's p."}, "notes": ["Our DFT code projects the states on free atoms' orbitals, made orthogonal by Löwdin's method, and our own script averages over energy, so counts and shares are approximate.", "A shell's centre is the mean energy of the middle 80% of its filled states, over all its element's atoms, and its marks are the means around their 10% and 90% points. Its count includes its share of the bonds, so a formally empty shell has one too.", "What a shell has below the lowest energy that is counted, as in the 2s bands of N, O and F, is left out, so its count can be short.", "Energies are from the valence-band top, and states are counted down to −12 eV, or −17 for Ba 5p. A shell may have gaps between its marks, so its centre is a mean and needn't be a level. Weight in a distant band can pull a mark far out, and the centre too.", "The shares of the highest filled and the lowest empty state are means over any states that are degenerate with them. Those within 0.3 eV can differ, since a flatter band nearby can outweigh that state.", "The rest of the states lies in shells that aren't named, such as most elements' outer s, or in no orbital, as between the atoms. Most metals' empty p shells aren't projected on, so their neighbours' counts and shares take in part of that weight.", "The empty d shell of Ba is projected on for the shares, and not for the counts.", "The d shell of Ba is wide enough to take in part of the neighbours' states, so its weight in the filled states can be too high.", "These states are calculated without spin–orbit coupling, which would split Ba 5p and Ta 5d."], "caution": "The crystal's structure or ground state is in some doubt; see the notes after the results.", "values": {"filled_shells": {"Ba 5p": {"electrons_per_atom": 5.9, "centre_eV": -13.15, "lower_mark_eV": -13.3, "upper_mark_eV": -11.6}, "Ta 5d": {"electrons_per_atom": 3.0, "centre_eV": -3.8, "lower_mark_eV": -7.6, "upper_mark_eV": -0.3}, "O 2p": {"electrons_per_atom": 4.9, "centre_eV": -5.43, "lower_mark_eV": -7.6, "upper_mark_eV": -3.7}}, "shares_within_0.3_eV_of_the_valence_band_top_percent": {"Ta 5d": 79, "O 2p": 15, "the rest": 6}, "shares_within_0.3_eV_of_the_conduction_band_bottom_percent": {"Ta 5d": 86, "O 2p": 11, "Ba 5d": 1, "the rest": 3}, "shares_of_the_highest_filled_state_percent": {"Ta 5d": 74, "O 2p": 18, "the rest": 8}, "shares_of_the_lowest_empty_state_percent": {"Ta 5d": 88, "O 2p": 9, "the rest": 3}}, "structure": {"cell": {"a": 9.378, "b": 10.259, "c": 5.953}, "sites": [["Ba", "2a", 0, 0, 0], ["Ta", "4g", 0.1182, 0.3363, 0], ["Ta", "4h", 0.118, 0.8369, 0.5], ["Ta", "8i", 0.1231, 0.5757, 0.2296], ["O", "2b", 0, 0, 0.5], ["O", "2d", 0, 0.5, 0.5], ["O", "4g", 0.2422, 0.1572, 0], ["O", "4h", 0.2294, 0.677, 0.5], ["O", "8i", 0.0062, 0.7541, 0.2486], ["O", "8i", 0.243, 0.9124, 0.2529]], "relaxed_in": "r²SCAN", "starting_structure": "a guess, made by putting other elements into another crystal's structure, and relaxing or resizing it with learned potentials"}, "ground_state": {"method": "r²SCAN", "program": "our DFT code", "energy_above_hull_meV_per_atom": 0, "magnetic_order": "none"}, "notes_on_the_results": {"notes": ["The highest energy at which Ba 5p holds most of the states is −13.07 eV, and the next band begins 4.65 eV above that.", "The remaining notes are on the crystal's structure and ground state.", "In r²SCAN, a gap as narrow as this crystal's is often half the real one, or less."]}, "run_times": {"this_property": ["Our DFT code, r²SCAN single point with density of states, 2 runs (46 atoms, 45 k-points, 360-point k-mesh for the density of states): 3.6 to 3.8 min each on 16 vCPUs (Intel Xeon).", "Of these, the runs added for the analysis of the shells (methods run: r²SCAN) used 57 vCPU-minutes.", "Of these, the runs added for the analysis of the band edges (methods run: r²SCAN) used 61 vCPU-minutes.", "A calculation may also rest on runs that weren't added for it."]}}